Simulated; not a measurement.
{"formula": "AuTeO4", "space_group": "Cmmm", "property": "orbital make-up of the electronic states", "method": {"name": "r²SCAN+rVV10, with Löwdin's projections of the states", "program": "our DFT code", "known_error": "In our tests on 61 crystals, our DFT code and VASP agreed within 0.05 eV on a centre and 1 point on a share nine times in ten, but another choice of orbitals often changes a share by 10 to 60% of itself, and typically moves a centre by 0.1 eV, or by 0.3 for an early metal's d and 0.7 for a metal's p."}, "notes": ["Our DFT code projects the states on free atoms' orbitals, made orthogonal by Löwdin's method, and our own script averages over energy, so counts and shares are approximate.", "A shell's centre is the mean energy of the middle 80% of its filled states, over all its element's atoms, and its marks are the means around their 10% and 90% points. Its count includes its share of the bonds, so a formally empty shell has one too.", "What a shell has below the lowest energy that is counted, as in the 2s bands of N, O and F, is left out, so its count can be short.", "Energies are from the Fermi level, and states are counted down to −12 eV, or −17 for Te 5s. A shell may have gaps between its marks, so its centre is a mean and needn't be a level. Weight in a distant band can pull a mark far out, and the centre too.", "Densities of states are of both spins, and are converged to about 5%, except beside narrow peaks and in dips. Those at the Fermi level are averaged over about 0.1 eV, so beside a steep edge they take in its tail.", "The rest of the states lies in shells that aren't named, such as most elements' outer s, or in no orbital, as between the atoms. Most metals' empty p shells aren't projected on, so their neighbours' counts and shares take in part of that weight.", "These states are calculated without spin–orbit coupling, which would split Au 5d and Te 5p."], "values": {"filled_shells": {"Au 5d": {"electrons_per_atom": 9.0, "centre_eV": -3.82, "lower_mark_eV": -7.1, "upper_mark_eV": -1.6}, "Te 5s": {"electrons_per_atom": 1.0, "centre_eV": -11.43, "lower_mark_eV": -13.3, "upper_mark_eV": -2.9}, "Te 5p": {"electrons_per_atom": 1.4, "centre_eV": -7.34, "lower_mark_eV": -8.8, "upper_mark_eV": -4.4}, "O 2p": {"electrons_per_atom": 4.8, "centre_eV": -4.77, "lower_mark_eV": -8.1, "upper_mark_eV": -2.1}}, "states_at_the_fermi_level_per_eV_per_atom": 0.37, "mean_states_per_eV_per_atom_in_ranges_from_the_fermi_level": {"−1.5 to 0 eV": 0.13, "−0.3 to 0 eV": 0.4, "0 to 0.3 eV": 0.35, "0 to 1.5 eV": 0.21}, "shares_at_the_fermi_level_percent": {"O 2p": 42, "Au 5d": 32, "Te 5s": 12, "Te 5p": 2, "the rest": 11}, "states_at_the_fermi_level_per_eV_per_atom_of_its_element": {"Au 5d": 0.71, "Te 5s": 0.27, "Te 5p": 0.046, "O 2p": 0.23}}, "structure": {"cell": {"a": 6.581, "b": 8.153, "c": 3.148}, "sites": [["Au", "2a", 0, 0, 0], ["Te", "2c", 0.5, 0, 0.5], ["O", "4h", 0.2014, 0, 0.5], ["O", "4i", 0, 0.3441, 0]], "relaxed_in": "r²SCAN+rVV10", "starting_structure": "a guess, made by putting other elements into another crystal's structure, and relaxing or resizing it with learned potentials"}, "ground_state": {"method": "r²SCAN+rVV10", "program": "our DFT code", "energy_above_hull_meV_per_atom": 189, "magnetic_order": "none"}, "notes_on_the_results": {"notes": ["Within 1.5 eV of the Fermi level the density of states, per eV and atom and averaged over about 0.1 eV, is highest (0.48) at +1.15 eV. It stays above half of that from +1.02 to +1.28 eV. Unaveraged, it is under 0.002, as in a gap or a very light band, from about −1.38 to −0.98 eV.", "The remaining notes are on the crystal's structure and ground state.", "Another structure of this formula, one built by analogy with a form of CuTeO₄, in space group P2_1/c, lies 91 meV per atom below the crystal."]}, "run_times": {"this_property": ["Our DFT code, r²SCAN+rVV10 single point with density of states (6 atoms, 539 k-points, 3,549-point k-mesh for the density of states): 21 s on 16 vCPUs (Intel Xeon)."]}}